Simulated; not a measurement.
{"formula": "BeCrCm3S7", "space_group": "P6_3", "property": "Bader charges", "method": {"name": "r²SCAN, with Bader's analysis of the density", "program": "our DFT code", "known_error": "In our tests on over 100 crystals, our DFT code's and VASP's mean charges of an element differed by 0.01 e in the median, and by about 0.3 e at most, in perchlorates, where our DFT code's match a calculation with all the electrons."}, "notes": ["Sites are numbered by element in the order of the structure's list, and are given only where an element's atoms differ by 0.05 e or more.", "A Bader charge is not an oxidation state: in a salt it's usually smaller, and in an alloy it also counts how the atoms share the space.", "Our own script averages the atoms' charges, and gives any maximum of the density on a bond between two like atoms of a non-metal or metalloid to those atoms.", "The values leave out spin–orbit coupling.", "The remaining notes are on the crystal's structure and ground state.", "Nearly all the compounds of Cm from which the hull is built are copies of like elements' compounds, so a missing competing phase is likelier than usual.", "With spin–orbit coupling a gap in r²SCAN is usually too narrow, so it needn't be nearer the real one than the gap without.", "r²SCAN can choose the wrong magnetic order, or give one to a crystal that really has none."], "caution": "The crystal's structure or ground state is in some doubt; see the notes after the results.", "values": {"mean_charges_e": {"Be": 1.68, "Cr": 1.36, "Cm": 1.88, "S": -1.24}, "charges_of_unlike_sites_e": {"S1": -1.31, "S2": -1.13, "S3": -1.32}, "mean_basin_volumes_Å3": {"Be": 2.0, "Cr": 9.5, "Cm": 19.3, "S": 25.7}}, "structure": {"cell": {"a": 9.758, "c": 6.044}, "sites": [["Be", "2b", "1/3", "2/3", 0], ["Cr", "2a", 0, 0, 0.0914], ["Cm", "6c", 0.1514, 0.7586, 0.4134], ["S", "2b", "1/3", "2/3", 0.6517], ["S", "6c", 0.0903, 0.8673, 0.8356], ["S", "6c", 0.1036, 0.5226, 0.131]], "relaxed_in": "r²SCAN", "starting_structure": "a guess, made by putting other elements into another crystal's structure, with its cell estimated from like compounds, by learned potentials and a fit to DFT's volumes"}, "ground_state": {"method": "r²SCAN", "program": "our DFT code", "energy_above_hull_meV_per_atom": 32, "magnetic_order": "antiferromagnetic"}, "notes_on_the_results": {"notes": ["The remaining notes are on the crystal's structure and ground state.", "The ground state's band edges weren't searched for again with spin–orbit coupling, so its gap with that may be too wide.", "Without a U, the gap in r²SCAN of a compound with moments on an open d shell can be several times too narrow."]}, "run_times": {"this_property": ["Our DFT code, r²SCAN single point with Bader charges (48 atoms, 48 k-points, spin-polarised): 3.5 min on 16 vCPUs (AMD EPYC)."]}}